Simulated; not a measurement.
{"formula": "Y2At3", "space_group": "C2/m", "property": "electric field gradients and quadrupole couplings", "method": {"name": "r²SCAN+rVV10", "program": "dft", "known_error": "In our tests on 74 crystals, 83 quadrupole couplings of various elements lay typically 10% from the measured ones, and within 25% four times in five, though small ones can be far off."}, "notes": ["The gradients are for atoms at rest. Vzz is the tensor's principal value of largest size. A site's number counts its element's sites in the structure's order.", "Spin–orbit coupling is left out, which can move the gradients at and beside At. In our tests it moved some heavy elements' by next to nothing, and Bi's in Bi₂Se₃ by over half.", "We haven't compared a gradient at At1, At2 and At3 with measurement, so the known error doesn't cover it.", "The remaining notes are on the crystal's structure and ground state.", "Nearly all the compounds of At from which the hull is built are copies of like elements' compounds, so a missing competing phase is likelier than usual.", "Spin–orbit coupling, left out unless a result names it, is strong in At. In our r²SCAN tests it raised four astatides' formation energies by 0.2 eV per At atom, lowered KAtF₄'s by as much, and narrowed the astatides' gaps by up to 0.9 eV."], "caution": "Some of these results are doubtful; see the notes after them.", "structure": {"cell": {"a": 19.246, "b": 4.13, "c": 11.072, "beta": 110.47}, "sites": [["Y", "4i", 0.0779, 0, 0.4661], ["Y", "4i", 0.4235, 0, 0.2574], ["At", "4i", 0.1448, 0, 0.9647], ["At", "4i", 0.2934, 0, 0.3653], ["At", "4i", 0.418, 0, 0.758]], "relaxed_in": "r²SCAN+rVV10", "starting_structure": "a guess, made by putting other elements into another crystal's structure, with its cell estimated from like compounds, by learned potentials and a fit to DFT's volumes"}, "values": {"sites": {"Y1": {"Vzz_1e21_V_per_m2": -1.19, "asymmetry": 0.88}, "Y2": {"Vzz_1e21_V_per_m2": 6.91, "asymmetry": 0.04}, "At1": {"Vzz_1e21_V_per_m2": -16.3, "asymmetry": 0.65, "Vzz_axis": "at 87° to its shortest bond (to Y)"}, "At2": {"Vzz_1e21_V_per_m2": 31.0, "asymmetry": 0.23, "Vzz_axis": "at 35° to its shortest bond (to Y)"}, "At3": {"Vzz_1e21_V_per_m2": 29.2, "asymmetry": 0.23, "Vzz_axis": "at 37° to its shortest bond (to Y)"}}}, "ground_state": {"method": "r²SCAN+rVV10", "program": "dft", "energy_above_hull_meV_per_atom": 18, "magnetic_order": "none"}, "notes_on_the_results": {"notes": ["By Löwdin's projections, At1's p orbital along the axis of Vzz holds 1.83 electrons, and the two across it 1.75 each on average; At2's p orbital along the axis of Vzz holds 1.68 electrons, and the two across it 1.78 each on average; At3's p orbital along the axis of Vzz holds 1.67 electrons, and the two across it 1.77 each on average. These counts move charge from anions to cations, so they compare only between sites with like neighbours, and to about 0.03 electron. In our tests an imbalance of under 0.2 electron followed the gradient poorly.", "Where the asymmetry is near 1, Vzz's sign and axis say little.", "The remaining notes are on the crystal's structure and ground state.", "The crystal's relaxation moved far from the starting structure.", "At its size, the gap in r²SCAN+rVV10 is typically 20 to 40% too narrow, by our tests, and can be under half the real one."]}, "run_times": {"this_property": ["r²SCAN+rVV10 single point with electric field gradients (10 atoms, 108 k-points): 18 s on 16 vCPUs (Intel Xeon).", "r²SCAN+rVV10 single point (10 atoms, 108 k-points): 26 s on 16 vCPUs (Intel Xeon).", "Together these used 12 vCPU-minutes."]}}